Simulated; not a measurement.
{"material": "Pnnm In₄Se₃(100) on R-3m RbErS₂(10-11)", "family": "junctions of semiconductors and insulators", "design": {"substrate": "RbErS2", "film": "In4Se3", "fit": 1}, "method": "One abrupt interface between two stoichiometric slabs in vacuum, at 0 K, with the film strained to the substrate. Indices are on the axes of each space group's standard setting. Each crystal was relaxed beforehand in r²SCAN+rVV10 in VASP. The learned potential PET-MAD ranked its faces and endings, and with D3 chose the arrangement, and but for magnetic metals and some other magnets set the film's thinning and inner displacements and each slab's far face, which DFT holds as they are. r²SCAN+rVV10 in our DFT code (PAW, 480 eV, dipole correction) relaxed up to 6 Å on each side of the interface, and the same atoms of each slab alone, for up to three pairs of endings. The values are those of the pair with the highest work of separation less the cost of its two cuts, which is the potential's less what the bare slabs gain in DFT. Band edges are those of the unstrained bulk crystals in HSE06, plus any spin–orbit shift from r²SCAN in VASP, lined up by the atoms' potentials in each slab's middle, and followed to the interface along any field there.", "check_against_measurements": {"summary": "The valence offsets were compared with published measurements on 103 pairs, whatever face was measured, and the conduction offsets on 40, many of them derived from measured gaps. They were 0.91 and 0.93 eV off (root mean square). Half of the valence offsets were within 0.38 eV, but 19 missed by over 1 eV, and the worst by 3.9 eV. Sorted afterwards, those with a face that is said to be made neutral by a partly filled plane, or with a warning of a field, did no better than predicting no change, and those with a gap of over 6 eV were about 1.2 eV off. The work and the dipole are unchecked. About a fifth of the library was added after this comparison: most of its magnets, ordered alloys and semimetals, every crystal of over 24 atoms, and those with Pr, Nd or a noble gas.", "properties": {"valence offset": {"bar": "missed, with a mean error in a change of 0.92 eV, against a bar of 0.35 and 1.76 for predicting no change", "least_change_taken_as_resolved": "0.95 eV"}, "conduction offset": {"bar": "missed, with a mean error in a change of 0.70 eV, against a bar of 0.35 and 1.42 for predicting no change", "least_change_taken_as_resolved": "0.95 eV"}}}, "known_limit": "Where our DFT code holds a lanthanide's 4f shell in the core, it uses pslibrary's PAW files with an added f projector. That projector was set by agreement with VASP, so a repeat in VASP isn't wholly independent.", "warnings": ["The 4f electrons of Er are held in the core, as for a trivalent atom, by pslibrary's PAW files with an added f projector that was set by agreement with VASP.", "Only those faces of In₄Se₃ that have small cells were tried, so it may have one of lower energy.", "Nothing tests how far the two crystals would react in time, or whether this interface could be grown. Other faces, endings or oxygen contents can give very different values."], "caution": "Some of these results are doubtful; see the notes after them.", "substrate": {"formula": "RbErS2", "space_group": "R-3m", "lattice_lengths_A": [3.999, 3.999, 22.825], "face": "(10-11)", "cells_in_the_ending": 2, "outer_planes_before_relaxing": "Rb, S₂ at 0.8 Å, Er₂ at 1.7 Å, S₂ at 2.6 Å", "on_the_relaxed_bare_face": "each element's outermost atom lies at a depth of 0.0 Å for Rb, 1.0 Å for S and 2.2 Å for Er", "hse06_gap_eV": 3.16, "r2scan_rvv10_gap_without_spin_orbit_coupling_eV": 2.63, "spin_orbit_coupling_included": true, "bare_ionisation_energy_eV": 4.71, "bare_electron_affinity_eV": 1.55}, "film": {"formula": "In4Se3", "space_group": "Pnnm", "lattice_lengths_A": [12.372, 15.444, 4.085], "face": "(100)", "cells_in_the_ending": 1, "outer_planes_before_relaxing": "In₂Se₃, In at 0.7 Å, In at 1.7 Å, In at 2.3 Å", "on_the_relaxed_bare_face": "each element's outermost atom lies at a depth of 0.0 Å for Se and 1.1 Å for In", "note": "The lattice lengths are the unstrained crystal's, and the bare levels the strained film's.", "hse06_gap_eV": 0.62, "r2scan_rvv10_gap_without_spin_orbit_coupling_eV": 0.45, "spin_orbit_coupling_included": true, "bare_ionisation_energy_eV": 5.55, "bare_electron_affinity_eV": 4.92}, "fit": "2 cells of In₄Se₃(100) on 4 of RbErS₂(10-11), with [001] along [1-210], in 123.1 Å² and 208 atoms; the film is strained by −0.4% and −2.1% in the plane and +0.8% along its normal", "values": {"valence_offset_eV": 1.15, "conduction_offset_eV": -1.39, "work_of_separation_J_per_m2": 0.62, "shortest_distance_across_A": 2.53, "interface_dipole_eV": 1.98, "alignment": "straddling (type I), with the lower conduction edge in In₄Se₃ and the higher valence edge in In₄Se₃"}, "standard_errors": {}, "definitions": {"valence_offset_eV": "The film's valence edge less the substrate's.", "conduction_offset_eV": "The film's conduction edge less the substrate's.", "work_of_separation_J_per_m2": "The energy to part the interface into two relaxed slabs, with the film still strained.", "shortest_distance_across_A": "The shortest distance between an atom of the substrate and one of the film.", "interface_dipole_eV": "How far joining raises the film's levels against the substrate's, from where a common vacuum level puts them."}, "search": ["the learned potential PET-MAD, with D3's dispersion, relaxed 48 placings of 3 pairs of endings, and has a work of separation of 0.67 J/m² for this one", "RbErS₂(10-11) is made neutral by a partly filled outer plane, and ends, before relaxing and in 2 cells of its face, in Rb, S₂ at 0.8 Å, Er₂ at 1.7 Å, S₂ at 2.6 Å", "In₄Se₃ ends, before relaxing and in one cell of its face, in In₂Se₃, In at 0.7 Å, In at 1.7 Å, In at 2.3 Å", "the potential has no spin, and was given Y in place of Er"], "other_endings": ["in the same DFT with In₄Se₃ ending in In, In at 1.6 Å, In₂Se₃ at 2.2 Å, which ranks 0.13 J/m² behind: valence offset +2.35 eV, conduction offset −0.19 eV, dipole +2.22 eV and work of separation 0.49 J/m², with a bare ionisation energy of 4.58 eV for In₄Se₃ and In–S nearest across (its joined cell's furthest atom, of In, moved 1.86 Å; less sure, for a rearranged joined cell and a rearranged bare slab)", "in the same DFT with In₄Se₃ ending in In, In at 1.0 Å, In₂Se₃ at 1.5 Å, which ranks 0.15 J/m² behind: valence offset +2.48 eV, conduction offset −0.06 eV, dipole +2.59 eV and work of separation 0.46 J/m², with a bare ionisation energy of 4.83 eV for In₄Se₃ and In–S nearest across (its joined cell's furthest atom, of In, moved 0.67 Å)"], "bonding": "shortest distance across 2.53 Å (In–S, the film's atom first); contacts within 1.17 times their covalent radii and 0.7 Å of both atoms' shortest: In–S 3.2 per nm² at 2.53–2.57 Å, Se–Er 3.2 per nm² at 2.93–3.07 Å, Se–Rb 4.1 per nm² at 3.05–3.63 Å, In–Rb 0.8 per nm² at 3.63 Å", "structure": {"cell_A": [[-7.999, 0.0, 0.0], [3.999, -15.391, 0.0], [0.0, 0.0, 60.48]], "symbols": "Rb S S Er Er S S Rb Rb S S Er Er S S Rb Rb S S Er Er S S Rb Rb S S Er Er S S Rb Rb S S Er Er S S Rb Rb S S Er Er S S Rb Rb S S Er Er S S Rb Rb S S Er Er S S Rb Rb S S Er Er S S Rb Rb S S Er Er S S Rb Rb S S Er Er S S Rb Rb S S Er Er S S Rb In Se Se In Se In In In In Se In Se Se In In Se Se In Se In In In In Se In Se Se In In Se Se In Se In In In In Se In Se Se In In Se Se In Se In In In In Se In Se Se In In Se Se In Se In In In In Se In Se Se In In Se Se In Se In In In In Se In Se Se In In Se Se In Se In In In In Se In Se Se In In Se Se In Se In In In In Se In Se Se In", "substrate_atoms": 96, "positions_from_the_learned_potential_A": [[-4.02, -2.89, 7.22], [-2.03, -0.64, 8.25], [-5.97, -0.58, 8.21], [-6.01, -6.99, 9.33], [-1.99, -6.94, 9.37], [-4.02, -5.14, 10.04], [0.02, -5.2, 10.1], [-1.95, -2.72, 10.8], [-6.05, -2.7, 10.77], [0.01, -0.2, 11.81], [-4.01, -0.21, 11.82], [-4.0, -6.17, 12.66], [0.0, -6.19, 12.67], [-2.0, -4.57, 13.62], [-6.0, -4.57, 13.62], [-0.0, -2.08, 14.41], [-4.0, -2.08, 14.41], [-4.0, -7.28, 15.2], [0.0, -7.28, 15.2], [-2.0, -5.67, 16.12], [-6.0, -5.67, 16.12], [-0.0, -4.05, 17.04], [-4.0, -4.05, 17.04], [-6.0, -1.56, 17.83], [-2.0, -1.56, 17.83], [-2.0, -6.76, 18.62], [-6.0, -6.76, 18.62], [-0.0, -5.15, 19.54], [-4.0, -5.15, 19.54], [-6.0, -3.53, 20.47], [-2.0, -3.53, 20.47], [-4.0, -1.04, 21.26], [-0.0, -1.04, 21.26], [0.0, -6.24, 22.05], [-4.0, -6.24, 22.05], [-6.01, -4.61, 22.97], [-2.01, -4.62, 22.98], [-4.01, -2.95, 23.91], [-0.02, -2.96, 23.91], [-1.92, -0.48, 24.81], [-6.03, -0.47, 24.89], [-6.05, -5.75, 25.44], [-2.04, -5.78, 25.48], [-4.07, -4.17, 26.35], [-0.03, -4.15, 26.37], [-2.07, -2.62, 27.34], [-6.04, -2.53, 27.35], [0.55, -15.27, 28.11], [-2.02, -10.58, 7.22], [-0.03, -8.34, 8.25], [-3.97, -8.28, 8.21], [-4.01, -14.69, 9.33], [0.01, -14.63, 9.37], [-2.02, -12.84, 10.04], [2.02, -12.9, 10.1], [0.05, -10.41, 10.8], [-4.05, -10.39, 10.77], [2.01, -7.9, 11.81], [-2.01, -7.9, 11.82], [-2.0, -13.87, 12.66], [2.0, -13.89, 12.67], [-0.0, -12.26, 13.62], [-4.0, -12.26, 13.62], [2.0, -9.77, 14.41], [-2.0, -9.77, 14.41], [-2.0, -14.98, 15.2], [2.0, -14.98, 15.2], [-0.0, -13.36, 16.12], [-4.0, -13.36, 16.12], [2.0, -11.74, 17.04], [-2.0, -11.74, 17.04], [-4.0, -9.25, 17.83], [-0.0, -9.25, 17.83], [0.0, -14.46, 18.62], [-4.0, -14.46, 18.62], [2.0, -12.84, 19.54], [-2.0, -12.84, 19.54], [-4.0, -11.22, 20.47], [-0.0, -11.22, 20.47], [-2.0, -8.73, 21.26], [2.0, -8.73, 21.26], [2.0, -13.94, 22.05], [-2.0, -13.94, 22.05], [-3.98, -12.31, 23.01], [0.01, -12.31, 22.99], [-1.98, -10.66, 23.95], [2.01, -10.66, 23.93], [0.01, -8.16, 24.74], [-4.06, -8.15, 24.76], [-3.96, -13.34, 25.62], [0.05, -13.34, 25.59], [-1.95, -11.71, 26.47], [2.07, -11.66, 26.45], [0.1, -9.99, 27.34], [-3.94, -10.03, 27.35], [-2.03, -7.78, 28.26], [-1.33, -3.32, 52.12], [0.63, -14.79, 52.78], [-3.31, -4.5, 53.26], [2.62, -13.16, 52.13], [0.69, -9.44, 52.74], [-4.59, -6.91, 51.93], [2.69, -10.44, 51.37], [-0.87, -0.85, 50.86], [-1.2, -4.39, 49.31], [-3.21, -2.29, 49.04], [2.67, -14.16, 49.0], [0.71, -7.33, 48.93], [0.69, -12.46, 48.82], [-5.3, -9.17, 48.86], [-3.3, -1.45, 46.6], [-1.3, -4.73, 46.55], [2.7, -15.06, 46.48], [0.7, -6.42, 46.39], [-5.3, -10.07, 46.34], [0.7, -12.45, 45.9], [0.7, -8.76, 44.91], [-3.3, -3.0, 44.28], [0.7, -14.7, 43.28], [-1.3, -1.69, 42.84], [-3.3, -5.34, 42.79], [2.7, -12.09, 42.7], [-5.3, -7.03, 42.63], [0.7, -10.3, 42.59], [-1.3, -2.61, 40.36], [0.7, -14.73, 40.31], [-3.3, -4.39, 40.25], [2.7, -13.03, 40.15], [0.7, -9.38, 40.1], [-5.3, -7.01, 39.67], [2.7, -10.7, 38.67], [-1.3, -1.06, 38.04], [-1.3, -4.75, 37.04], [-3.3, -2.37, 36.61], [2.7, -14.12, 36.56], [0.7, -7.37, 36.46], [0.7, -12.42, 36.4], [-5.3, -9.15, 36.35], [-3.21, -1.45, 34.2], [-1.31, -4.79, 33.94], [2.82, -15.0, 34.08], [0.69, -6.46, 33.83], [2.57, -10.06, 33.75], [0.5, -12.22, 33.63], [0.55, -8.8, 32.22], [-2.76, -2.44, 31.67], [1.26, -14.22, 31.54], [-0.86, -0.76, 30.53], [-2.17, -3.98, 29.48], [2.23, -12.35, 29.45], [-4.24, -5.57, 28.99], [0.31, -10.53, 29.83], [-5.33, -3.32, 52.12], [-3.37, -14.79, 52.78], [0.69, -4.5, 53.26], [-1.38, -13.16, 52.13], [-3.31, -9.44, 52.74], [-0.59, -6.91, 51.93], [-1.31, -10.44, 51.37], [-4.87, -0.85, 50.86], [-5.2, -4.39, 49.31], [-7.21, -2.29, 49.04], [-1.33, -14.16, 49.0], [-3.29, -7.33, 48.93], [-3.31, -12.46, 48.82], [-1.3, -9.17, 48.86], [-7.3, -1.45, 46.6], [-5.3, -4.73, 46.55], [-1.3, -15.06, 46.48], [-3.3, -6.42, 46.39], [-1.3, -10.07, 46.34], [-3.3, -12.45, 45.9], [-3.3, -8.76, 44.91], [0.7, -3.0, 44.28], [-3.3, -14.7, 43.28], [-5.3, -1.69, 42.84], [0.7, -5.34, 42.79], [-1.3, -12.09, 42.7], [-1.3, -7.03, 42.63], [-3.3, -10.3, 42.59], [-5.3, -2.61, 40.36], [-3.3, -14.73, 40.31], [0.7, -4.39, 40.25], [-1.3, -13.03, 40.15], [-3.3, -9.38, 40.1], [-1.3, -7.01, 39.67], [-1.3, -10.7, 38.67], [-5.3, -1.06, 38.04], [-5.3, -4.75, 37.04], [-7.3, -2.37, 36.61], [-1.3, -14.12, 36.56], [-3.3, -7.37, 36.46], [-3.3, -12.42, 36.4], [-1.3, -9.15, 36.35], [-7.2, -1.44, 34.2], [-5.3, -4.78, 33.95], [-1.19, -15.0, 34.1], [-3.32, -6.47, 33.83], [-1.43, -10.04, 33.76], [-3.47, -12.3, 33.6], [-3.46, -8.83, 32.22], [-6.87, -2.38, 31.64], [-2.85, -14.19, 31.27], [-4.83, -0.76, 30.81], [-6.12, -3.86, 29.49], [-1.7, -12.32, 29.42], [-0.1, -5.5, 29.02], [-3.76, -10.62, 29.85]], "relaxed_positions_A": [[-4.02, -2.89, 7.22], [-2.03, -0.64, 8.25], [-5.97, -0.58, 8.21], [-6.01, -6.99, 9.33], [-1.99, -6.94, 9.37], [-4.02, -5.14, 10.04], [0.02, -5.2, 10.1], [-1.95, -2.72, 10.8], [-6.05, -2.7, 10.77], [0.01, -0.2, 11.81], [-4.01, -0.21, 11.82], [-4.0, -6.17, 12.66], [0.0, -6.19, 12.67], [-2.0, -4.57, 13.62], [-6.0, -4.57, 13.62], [0.0, -2.08, 14.41], [-4.0, -2.08, 14.41], [-4.0, -7.28, 15.2], [0.0, -7.28, 15.2], [-2.0, -5.67, 16.12], [-6.0, -5.67, 16.12], [0.0, -4.05, 17.04], [-4.0, -4.05, 17.04], [-6.0, -1.56, 17.83], [-2.0, -1.56, 17.83], [-2.0, -6.76, 18.62], [-6.0, -6.76, 18.62], [0.0, -5.15, 19.54], [-4.0, -5.15, 19.54], [-6.0, -3.53, 20.47], [-2.0, -3.53, 20.47], [-4.0, -1.04, 21.26], [0.0, -1.04, 21.26], [0.0, -6.24, 22.05], [-4.0, -6.24, 22.05], [-6.01, -4.61, 22.95], [-2.01, -4.63, 22.95], [-4.01, -2.98, 23.88], [-0.02, -2.99, 23.87], [-1.91, -0.51, 24.8], [-6.02, -0.48, 24.89], [-6.07, -5.74, 25.37], [-2.05, -5.78, 25.41], [-4.09, -4.2, 26.28], [-0.05, -4.17, 26.31], [-2.1, -2.69, 27.28], [-6.05, -2.59, 27.3], [0.57, -15.29, 28.07], [-2.02, -10.58, 7.22], [-0.03, -8.34, 8.25], [-3.97, -8.28, 8.21], [-4.01, -14.69, 9.33], [0.01, -14.63, 9.37], [-2.02, -12.84, 10.04], [2.02, -12.9, 10.1], [0.05, -10.41, 10.8], [-4.05, -10.39, 10.77], [2.01, -7.9, 11.81], [-2.01, -7.9, 11.82], [-2.0, -13.87, 12.66], [2.0, -13.89, 12.67], [0.0, -12.26, 13.62], [-4.0, -12.26, 13.62], [2.0, -9.77, 14.41], [-2.0, -9.77, 14.41], [-2.0, -14.98, 15.2], [2.0, -14.98, 15.2], [0.0, -13.36, 16.12], [-4.0, -13.36, 16.12], [2.0, -11.74, 17.04], [-2.0, -11.74, 17.04], [-4.0, -9.25, 17.83], [0.0, -9.25, 17.83], [0.0, -14.46, 18.62], [-4.0, -14.46, 18.62], [2.0, -12.84, 19.54], [-2.0, -12.84, 19.54], [-4.0, -11.22, 20.47], [0.0, -11.22, 20.47], [-2.0, -8.73, 21.26], [2.0, -8.73, 21.26], [2.0, -13.94, 22.05], [-2.0, -13.94, 22.05], [-3.98, -12.32, 22.99], [0.01, -12.32, 22.97], [-1.97, -10.69, 23.92], [2.02, -10.7, 23.89], [0.02, -8.16, 24.7], [-4.08, -8.15, 24.74], [-3.94, -13.31, 25.58], [0.08, -13.32, 25.57], [-1.92, -11.7, 26.41], [2.09, -11.66, 26.38], [0.14, -10.0, 27.27], [-3.9, -10.06, 27.3], [-2.02, -7.83, 28.18], [-1.36, -3.27, 52.06], [0.6, -14.74, 52.72], [-3.33, -4.45, 53.2], [2.6, -13.11, 52.07], [0.66, -9.38, 52.68], [-4.62, -6.86, 51.87], [2.66, -10.39, 51.31], [-0.9, -0.8, 50.8], [-1.22, -4.33, 49.25], [-3.24, -2.23, 48.98], [2.64, -14.11, 48.94], [0.69, -7.28, 48.87], [0.66, -12.41, 48.76], [-5.32, -9.12, 48.8], [-3.33, -1.4, 46.54], [-1.33, -4.67, 46.49], [2.67, -15.01, 46.42], [0.67, -6.37, 46.33], [-5.33, -10.02, 46.28], [0.67, -12.4, 45.84], [0.67, -8.7, 44.85], [-3.33, -2.95, 44.22], [0.67, -14.65, 43.22], [-1.33, -1.64, 42.78], [-3.33, -5.28, 42.74], [2.67, -12.03, 42.64], [-5.33, -6.98, 42.57], [0.67, -10.25, 42.53], [-1.33, -2.56, 40.3], [0.67, -14.68, 40.25], [-3.33, -4.34, 40.19], [2.67, -12.98, 40.09], [0.67, -9.33, 40.04], [-5.33, -6.96, 39.61], [2.67, -10.65, 38.61], [-1.33, -1.01, 37.98], [-1.33, -4.7, 36.98], [-3.33, -2.32, 36.55], [2.67, -14.06, 36.5], [0.67, -7.32, 36.4], [0.67, -12.37, 36.34], [-5.33, -9.1, 36.29], [-3.19, -1.47, 34.08], [-1.32, -4.79, 33.94], [2.82, -15.01, 34.06], [0.7, -6.43, 33.76], [2.53, -10.04, 33.74], [0.32, -12.24, 33.46], [0.56, -8.79, 32.17], [-2.8, -2.52, 31.54], [1.39, -14.35, 31.48], [-0.86, -0.96, 30.34], [-2.2, -4.12, 29.4], [2.26, -12.35, 29.37], [-4.27, -5.68, 28.83], [0.35, -10.56, 29.76], [-5.36, -3.27, 52.06], [-3.4, -14.74, 52.72], [0.67, -4.45, 53.2], [-1.4, -13.11, 52.07], [-3.33, -9.38, 52.68], [-0.62, -6.86, 51.87], [-1.34, -10.39, 51.31], [-4.9, -0.8, 50.8], [-5.22, -4.33, 49.25], [-7.24, -2.23, 48.98], [-1.36, -14.11, 48.94], [-3.31, -7.28, 48.87], [-3.33, -12.41, 48.76], [-1.32, -9.12, 48.8], [-7.33, -1.4, 46.54], [-5.33, -4.67, 46.49], [-1.33, -15.01, 46.42], [-3.33, -6.37, 46.33], [-1.33, -10.02, 46.28], [-3.33, -12.4, 45.84], [-3.33, -8.7, 44.85], [0.67, -2.95, 44.22], [-3.33, -14.65, 43.22], [-5.33, -1.64, 42.78], [0.67, -5.28, 42.74], [-1.33, -12.03, 42.64], [-1.33, -6.98, 42.57], [-3.33, -10.25, 42.53], [-5.33, -2.56, 40.3], [-3.33, -14.68, 40.25], [0.67, -4.34, 40.19], [-1.33, -12.98, 40.09], [-3.33, -9.33, 40.04], [-1.33, -6.96, 39.61], [-1.33, -10.65, 38.61], [-5.33, -1.01, 37.98], [-5.33, -4.7, 36.98], [-7.33, -2.32, 36.55], [-1.33, -14.06, 36.5], [-3.33, -7.32, 36.4], [-3.33, -12.37, 36.34], [-1.33, -9.1, 36.29], [-7.2, -1.44, 34.1], [-5.31, -4.74, 33.97], [-1.2, -15.02, 34.06], [-3.34, -6.44, 33.76], [-1.47, -9.85, 33.72], [-3.42, -12.27, 33.46], [-3.56, -8.81, 32.17], [-6.91, -2.47, 31.57], [-2.88, -14.34, 31.19], [-4.85, -0.88, 30.69], [-6.12, -3.95, 29.43], [-1.66, -12.3, 29.38], [-0.09, -5.57, 28.88], [-3.73, -10.67, 29.8]], "largest_force_eV_per_A": 0.06}, "notes_on_the_results": {"warnings": ["RbErS₂'s bare levels, and so the dipole, are those of its partly filled plane, and may be far from a real surface's. So may the line-up, where the crystals hardly bond.", "The joined cell has rearranged, moving an atom of Se in In₄Se₃ by 2.2 Å, and another search could end elsewhere."]}, "run_times": ["structure search with the learned potential PET-MAD and D3 (208 atoms): 745 s on 16 vCPUs (AMD EPYC).", "r²SCAN+rVV10 potentials and edges of a bulk crystal in our DFT code, 2 runs (4 to 28 atoms): 11 s each on 16 vCPUs (AMD EPYC, Intel Xeon).", "HSE06 band edges of a bulk crystal in our DFT code (4 atoms): 19 s on 16 vCPUs (AMD EPYC).", "HSE06 band edges of a bulk crystal in our DFT code (28 atoms): 13 s on 60 vCPUs (AMD EPYC).", "r²SCAN+rVV10 relaxation of a slab in our DFT code, 7 runs (96 to 208 atoms): 334 to 1,324 s each on 16 vCPUs (Intel Xeon).", "r²SCAN+rVV10 single point of a slab in our DFT code, 3 runs (208 atoms): 361 to 526 s each on 60 vCPUs (AMD EPYC, Intel Xeon).", "r²SCAN+rVV10 single point of a slab in our DFT code, 4 runs (96 to 112 atoms): 83 to 287 s each on 16 vCPUs (Intel Xeon)."]}